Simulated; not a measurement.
{"what": "Reduction of Ge(IV) with 3 × chloride, at a net charge of 0, to Ge(II), with no proton", "ligand": {"name": "chloride", "as_a_neutral_molecule": "HCl", "SMILES_without_its_movable_protons,_and_with_its_donors_numbered": "[Cl-:1]"}, "about": "An equilibrium in water at 25 °C and infinite dilution, of the sort that decides what wet etches, cleans and polishes dissolve and keep in solution. A complex here has one central atom, and is given in its lowest form found, with whatever number of bound waters that has. Ions and ligands are crossed to fill series, so many of these species would really precipitate, polymerise or react further, or form too slowly to be seen, and none of that is considered.", "series": ["Reduction of M(IV) with 3 × chloride, at a net charge of 0, to M(II), with no proton", "Reduction of Ge(IV) with 3 × L, at a net charge of 0, to Ge(II), with no proton", "Reduction of Ge(IV) with n × chloride, at a net charge of 0, to Ge(II), with no proton", "Reduction of Ge(IV) with 3 × chloride, at a net charge of q, to Ge(II), with no proton"], "method": "The learned potential OrbMol-v2, with a cheap continuum and corrections from DFT, searched the number of bound waters, the donors, the protons' places, the shape and the conformation. The lowest forms were then relaxed in B3LYP-D4 by PySCF, in C-PCM water with SMD's radii, with def2-SVP on H to F, def2-TZVP on heavier atoms (less the main groups' f functions), and diffuse functions on N, chalcogens and halogens.", "no_result": "No stable form of Ge(II) with 3 × chloride, at a net charge of −2, was found. As DFT relaxed it: in 6 attempts, a ligand came off the centre. That doesn't show that there is none.", "run_times": ["a search by a learned potential (OrbMol-v2, with a cheap continuum), with single points by B3LYP-D4 in C-PCM water in PySCF, 2 runs (3 to 12 atoms): 18 to 81 s each on 8 vCPUs (AMD EPYC, Intel Xeon).", "relaxation of the likeliest forms by B3LYP-D4 in C-PCM water, in PySCF, 3 runs (9 to 12 atoms): 77 to 231 s each on 8 vCPUs (AMD EPYC, Intel Xeon).", "a search by a learned potential (OrbMol-v2, with a cheap continuum), with single points and forces by B3LYP-D4 in C-PCM water in PySCF, 2 runs (9 to 12 atoms): 106 to 136 s each on 8 vCPUs (AMD EPYC, Intel Xeon).", "relaxation of the likeliest forms by B3LYP-D4 in C-PCM water, in PySCF (3 atoms): 17 s on 4 vCPUs (AMD EPYC).", "vibrations by B3LYP-D4 in C-PCM water, in PySCF, 3 runs (2 to 6 atoms): 5 to 103 s each on 4 vCPUs (AMD EPYC, Intel Xeon).", "def2-TZVPD single points in PySCF, in four functionals in SMD water, and in ωB97M-V also in C-PCM and a vacuum, 4 runs (2 to 6 atoms): 5 to 92 s each on 4 vCPUs (AMD EPYC).", "a search for forms with more bound waters by a learned potential (OrbMol-v2, with a cheap continuum), with single points by B3LYP-D4 in C-PCM water in PySCF (12 atoms): 43 s on 8 vCPUs (AMD EPYC).", "a search of outer waters by a learned potential (OrbMol-v2, with a cheap continuum) (42 atoms): 940 s on 32 vCPUs (AMD EPYC).", "relaxation with outer waters by B3LYP-D4 in C-PCM water, in PySCF (42 atoms): 2,421 s on 16 vCPUs (AMD EPYC).", "vibrations with outer waters by B3LYP-D4 in C-PCM water, in PySCF (42 atoms): 2,218 s on 32 vCPUs (AMD EPYC).", "def2-TZVPD single points in PySCF, in three functionals in SMD water (42 atoms): 847 s on 16 vCPUs (AMD EPYC).", "relaxation by B3LYP-D4 in C-PCM water, in PySCF (2 atoms): 17 s on 4 vCPUs (AMD EPYC)."]}